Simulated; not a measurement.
{"formula": "Sr4V2O9", "space_group": "P-3c1", "property": "lattice thermal conductivity", "of": {"temperature_K": 300}, "method": {"name": "harmonic phonons by finite displacements in r²SCAN", "program": "Our DFT code for the forces and phonopy 4.13 for the interpolation, with our own scripts for the force constants and sums", "known_error": "In our tests of r²SCAN, 11 of 136 crystals with a measured structure had an imaginary mode, and in 7 crystals whose lowest mode was at 20i to 73i cm⁻¹, VASP's lay within 9 cm⁻¹ of it."}, "notes": ["The remaining notes are on the crystal's structure and ground state.", "In our tests on thirteen oxides of pentavalent V, the gap in r²SCAN was from 13% narrower than the measured one to 30% wider, and more often wider."], "caution": "Some of these results are doubtful; see the notes after them.", "values": {"conductivity_W_per_m_K": null}, "structure": {"cell": {"a": 5.773, "c": 14.731}, "sites": [["Sr", "4d", "1/3", "2/3", 0.035], ["Sr", "4d", "1/3", "2/3", 0.2995], ["V", "4c", 0, 0, 0.1499], ["O", "6f", 0.243, 0, 0.25], ["O", "12g", 0.0472, 0.2957, 0.9062]], "relaxed_in": "r²SCAN", "starting_structure": "a guess, made by putting other elements into a known structure and scaling its cell"}, "ground_state": {"method": "r²SCAN", "program": "our DFT code", "energy_above_hull_meV_per_atom": 233, "magnetic_order": "none"}, "notes_on_the_results": {"notes": ["No conductivity was calculated, since the Boltzmann equation needs every phonon to be real.", "There are imaginary modes at 4 of the 4 wavevectors that were calculated. The lowest calculated mode is 86i cm⁻¹ at M. It has 61% of its kinetic energy on O, 22% on Sr and 17% on V. O moves furthest. So the crystal would distort at 0 K, unless zero-point motion prevents it. Heat can make such a structure stable, which harmonic phonons can't show."]}, "run_times": {"this_property": ["Our DFT code, r²SCAN single point (30 atoms, 72 k-points): 28 s on 4 vCPUs (AMD EPYC).", "Our DFT code, r²SCAN single point, 70 runs: from 29 s (30 atoms, 72 k-points) to 2.8 min (60 atoms, 36 k-points) on 16 vCPUs, summing to 81 min.", "Our DFT code, r²SCAN DFPT permittivity and Born charges with their ground state (30 atoms, 50 k-points, further k-points of its own for the field's response): 27 s on 16 vCPUs (AMD EPYC).", "phonopy, phonon spectrum and thermal properties from given force constants (30 atoms): 10 s on 4 vCPUs (AMD EPYC).", "phonopy, phonon density of states from given force constants (30 atoms): 5 s on 4 vCPUs (AMD EPYC).", "Together these used 22 vCPU-hours."]}}